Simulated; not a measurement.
{"formula": "Nb3PSe3", "space_group": "P6_3/m", "property": "plasma frequency and Fermi velocity", "method": {"name": "r²SCAN", "program": "The DFT code and BoltzTraP2 26.3.1", "known_error": "In our tests on 28 metals, its plasma frequencies missed the measured ones by 13% in the median and were mostly too high, most of all in the magnets Fe and FeSn, at 1.7 and 2.6 times the measured."}, "notes": ["BoltzTraP2 interpolated the bands from 580 irreducible k-points. The sums over the Fermi surface are at 300 K, without spin–orbit coupling. The plasma frequency is Drude's, unscreened. All electrons are taken to have one mean free path λ, which isn't calculated. Correlations that make electrons heavier are left out."], "structure": {"cell": {"a": 9.963, "c": 3.441}, "sites": [["Nb", "6h", 0.4996, 0.1278, 0.25], ["P", "2c", "1/3", "2/3", 0.25], ["Se", "6h", 0.3391, 0.2878, 0.25]], "relaxed_in": "r²SCAN", "starting_structure": "a guess, made by putting other elements into another crystal's structure, and relaxing or resizing it with learned potentials"}, "values": {"plasma_frequency_eV": 2.02, "rms_fermi_velocity_1e5_m_per_s": 2.72, "resistivity_times_mean_free_path_1e-16_ohm_m2": 34.9, "lowest_plasma_frequency_eV": 1.62, "highest_plasma_frequency_eV": 2.64, "resistivity_times_mean_free_path_along_best_axis_1e-16_ohm_m2": 21.4, "resistivity_times_mean_free_path_along_worst_axis_1e-16_ohm_m2": 51.1}, "ground_state": {"method": "r²SCAN", "program": "dft", "energy_above_hull_meV_per_atom": 4, "magnetic_order": "none"}, "notes_on_the_results": {"notes": ["The plasma frequency is 1.62 eV in the ab plane and 2.64 along c, with a root mean square of 2.02. On their own k-mesh, these sums have 0.45 states per eV and atom at the Fermi level.", "The resistivity times λ is 51.1 × 10⁻¹⁶ Ω m² in the ab plane and 21.4 along c, with a harmonic mean of 34.9."]}, "run_times": {"this_property": ["r²SCAN single point with band energies, 7 runs (14 atoms, 192 k-points): from 10 s (bands at 40 k-points) to 30 s (bands at 580 k-points) on 16 vCPUs (AMD EPYC), summing to 2.6 min.", "BoltzTraP2, band interpolation and Boltzmann transport, 4 runs (14 atoms): from 3 s (5 bands, 40 irreducible k-points) to 4 s (6 bands, 580 irreducible k-points) on 4 vCPUs (AMD EPYC), summing to 13 s.", "Together these used 42 vCPU-minutes."]}}